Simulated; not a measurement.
{"formula": "Zr6CBr12", "space_group": "R-3", "property": "Bader charges", "method": {"name": "r²SCAN+rVV10, with Bader's analysis of the density", "program": "our DFT code", "known_error": "In our tests on over 100 crystals, our DFT code's and VASP's mean charges of an element differed by 0.01 e in the median, and by about 0.3 e at most, in perchlorates, where our DFT code's match a calculation with all the electrons."}, "notes": ["Sites are numbered by element in the order of the structure's list, and are given only where an element's atoms differ by 0.05 e or more.", "A Bader charge is not an oxidation state: in a salt it's usually smaller, and in an alloy it also counts how the atoms share the space.", "Our own script averages the atoms' charges, and gives any maximum of the density on a bond between two like atoms of a non-metal or metalloid to those atoms."], "caution": "The crystal's structure or ground state is in some doubt; see the notes after the results.", "structure": {"cell": {"a": 13.591, "c": 9.318}, "sites": [["Zr", "18f", 0.0423, 0.1503, 0.8609], ["C", "3a", 0, 0, 0], ["Br", "18f", 0.0199, 0.585, 0.665], ["Br", "18f", 0.0506, 0.1782, 0.3274]], "relaxed_in": "r²SCAN+rVV10", "starting_structure": "a guess, made by putting other elements into another crystal's structure, and relaxing or resizing it with learned potentials"}, "values": {"mean_charges_e": {"Zr": 1.74, "C": -2.52, "Br": -0.66}, "charges_of_unlike_sites_e": {"Br1": -0.69, "Br2": -0.63}, "mean_basin_volumes_Å3": {"Zr": 14.4, "C": 15.1, "Br": 33.0}}, "ground_state": {"method": "r²SCAN+rVV10", "program": "our DFT code", "energy_above_hull_meV_per_atom": 28, "magnetic_order": "none"}, "notes_on_the_results": {"notes": ["The remaining notes are on the crystal's structure and ground state.", "At its size, the gap in r²SCAN+rVV10 is typically 20 to 40% too narrow, by our tests, and can be under half the real one."]}, "run_times": {"this_property": ["Our DFT code, r²SCAN+rVV10 single point with Bader charges (19 atoms, 100 k-points): 19 s on 16 vCPUs (Intel Xeon)."]}}